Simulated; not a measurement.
{"series": "Wet etching of B(OH)₂–OSi(OH)₃ by water", "what_changes": "the number of explicit waters", "about": "These values are gathered from the members' own records, and the series may have further members that aren't given here. A pair of members is compared in the methods that have both. The methods disagree on it if two put it in opposite orders, each by more than any stated margin, and it's otherwise too close to tell if one is within that margin. Signs are counted likewise. A percentage is null where the mean size is within the margin. Agreement between methods doesn't show that they're right.", "quantities": [{"quantity": "the free-energy barrier at 25 °C, in kJ/mol, as the largest rise from the separate reactants, their complex or an intermediate", "methods_and_checks": ["Each cluster is a free molecule, whose name gives the bond that breaks after a dash, or as atoms 1 and 2 of its SMILES, and one step's rate isn't a film's etch rate. The functionals' values are def2-TZVPD single points by PySCF 2.15.1, in SMD water unless another continuum is named, on B3LYP-D4's structures, which a learned potential proposed, and with B3LYP-D4's vibrations. Any CCSD(T) is Psi4 1.11's DLPNO, with MP2's correction to the basis limit and ωB97M-V's solvation. The separate reactants are the cluster alone, and the etchant with its waters, each at 1 mol/L but for water, which is pure. Every method's barrier is along the path whose top is the lowest found by ωB97M-V, though it may start from a minimum beside that path, and every method's highest free energy is on that same path, which needn't be the lowest by the other methods. These calculations missed their check against measurements. ωB97M-V's barriers are 13 kJ/mol (17%) off on average for molecules in water, and order 49 of 53 clearly different pairs rightly, but its differences are about as far off as the measured ones are large. Against films' etch rates it's 27 kJ/mol (30%) off for Si, Ge and their compounds, and 44 (54%) too low for metals' oxides. It orders only 24 of 35 clear pairs of films rightly, and wrongly makes nitride faster than silica in dilute HF, and Ge slower than Si in H₂O₂."], "members": [{"member": "no further water molecules", "note": "Direct.", "ωB97M-V": 140.3, "PBE0-D3(BJ)": 139.7, "r²SCAN-D4": 133.4, "LC-ωPBE-D3(BJ)": 144.2, "CCSD(T)": 149.3, "ωB97M-V in C-PCM": 151.7}, {"member": "1 further water molecule", "note": "Associative.", "ωB97M-V": 83.0, "PBE0-D3(BJ)": 77.1, "r²SCAN-D4": 70.7, "LC-ωPBE-D3(BJ)": 79.3, "CCSD(T)": 91.8, "ωB97M-V in C-PCM": 85.8}, {"member": "2 further water molecules", "note": "Associative.", "ωB97M-V": 72.2, "PBE0-D3(BJ)": 65.3, "r²SCAN-D4": 57.0, "LC-ωPBE-D3(BJ)": 69.8, "CCSD(T)": 83.5, "ωB97M-V in C-PCM": 85.3}, {"member": "3 further water molecules", "note": "Associative.", "ωB97M-V": 55.4, "PBE0-D3(BJ)": 47.1, "r²SCAN-D4": 41.6, "LC-ωPBE-D3(BJ)": 50.3, "CCSD(T)": 64.5, "ωB97M-V in C-PCM": 59.0}, {"member": "4 further water molecules", "note": "Associative.", "ωB97M-V": 55.9, "PBE0-D3(BJ)": 49.5, "r²SCAN-D4": 41.7, "LC-ωPBE-D3(BJ)": 52.1, "ωB97M-V in C-PCM": 63.0}, {"member": "6 further water molecules", "note": "Associative.", "ωB97M-V": 41.6, "PBE0-D3(BJ)": 36.5, "r²SCAN-D4": 33.8, "LC-ωPBE-D3(BJ)": 39.2, "ωB97M-V in C-PCM": 43.9}], "agreement": {"margin": 4.0, "all methods": {"on_each_member's_sign": {"agree": 6, "disagree": 0}, "on_each_pair's_order": {"agree": 13, "disagree": 0, "too_close_to_tell": 2}}, "PBE0-D3(BJ) against ωB97M-V": {"on_each_member's_sign": {"agree": 6, "disagree": 0}, "on_each_pair's_order": {"agree": 14, "disagree": 0, "too_close_to_tell": 1}, "mean_difference": -5.53, "mean_absolute_difference_as_percent_of_the_mean_size": 7.4, "mean_absolute_difference_in_changes_between_members_as_percent_of_their_mean_size": 7.5}, "r²SCAN-D4 against ωB97M-V": {"on_each_member's_sign": {"agree": 6, "disagree": 0}, "on_each_pair's_order": {"agree": 14, "disagree": 0, "too_close_to_tell": 1}, "mean_difference": -11.7, "mean_absolute_difference_as_percent_of_the_mean_size": 15.7, "mean_absolute_difference_in_changes_between_members_as_percent_of_their_mean_size": 10.5}, "LC-ωPBE-D3(BJ) against ωB97M-V": {"on_each_member's_sign": {"agree": 6, "disagree": 0}, "on_each_pair's_order": {"agree": 14, "disagree": 0, "too_close_to_tell": 1}, "mean_difference": -2.25, "mean_absolute_difference_as_percent_of_the_mean_size": 4.8, "mean_absolute_difference_in_changes_between_members_as_percent_of_their_mean_size": 8.5}, "ωB97M-V in C-PCM against ωB97M-V": {"on_each_member's_sign": {"agree": 6, "disagree": 0}, "on_each_pair's_order": {"agree": 13, "disagree": 0, "too_close_to_tell": 2}, "mean_difference": 6.72, "mean_absolute_difference_as_percent_of_the_mean_size": 9.0, "mean_absolute_difference_in_changes_between_members_as_percent_of_their_mean_size": 14.1}, "CCSD(T) against ωB97M-V": {"on_each_member's_sign": {"agree": 4, "disagree": 0}, "on_each_pair's_order": {"agree": 6, "disagree": 0}, "mean_difference": 9.55, "mean_absolute_difference_as_percent_of_the_mean_size": 10.9, "mean_absolute_difference_in_changes_between_members_as_percent_of_their_mean_size": 2.9}}}, {"quantity": "the path's highest free energy above the separate reactants at 25 °C, in kJ/mol", "methods_and_checks": ["Each cluster is a free molecule, whose name gives the bond that breaks after a dash, or as atoms 1 and 2 of its SMILES, and one step's rate isn't a film's etch rate. The functionals' values are def2-TZVPD single points by PySCF 2.15.1, in SMD water unless another continuum is named, on B3LYP-D4's structures, which a learned potential proposed, and with B3LYP-D4's vibrations. Any CCSD(T) is Psi4 1.11's DLPNO, with MP2's correction to the basis limit and ωB97M-V's solvation. The separate reactants are the cluster alone, and the etchant with its waters, each at 1 mol/L but for water, which is pure. Every method's barrier is along the path whose top is the lowest found by ωB97M-V, though it may start from a minimum beside that path, and every method's highest free energy is on that same path, which needn't be the lowest by the other methods. These calculations missed their check against measurements. ωB97M-V's barriers are 13 kJ/mol (17%) off on average for molecules in water, and order 49 of 53 clearly different pairs rightly, but its differences are about as far off as the measured ones are large. Against films' etch rates it's 27 kJ/mol (30%) off for Si, Ge and their compounds, and 44 (54%) too low for metals' oxides. It orders only 24 of 35 clear pairs of films rightly, and wrongly makes nitride faster than silica in dilute HF, and Ge slower than Si in H₂O₂."], "members": [{"member": "no further water molecules", "ωB97M-V": 140.3, "PBE0-D3(BJ)": 139.7, "r²SCAN-D4": 133.4, "LC-ωPBE-D3(BJ)": 144.2, "CCSD(T)": 149.3, "ωB97M-V in C-PCM": 151.7}, {"member": "1 further water molecule", "ωB97M-V": 83.0, "PBE0-D3(BJ)": 77.1, "r²SCAN-D4": 70.7, "LC-ωPBE-D3(BJ)": 79.3, "CCSD(T)": 91.8, "ωB97M-V in C-PCM": 85.8}, {"member": "2 further water molecules", "ωB97M-V": 72.2, "PBE0-D3(BJ)": 65.3, "r²SCAN-D4": 57.0, "LC-ωPBE-D3(BJ)": 69.8, "CCSD(T)": 83.5, "ωB97M-V in C-PCM": 85.3}, {"member": "3 further water molecules", "ωB97M-V": 55.4, "PBE0-D3(BJ)": 47.1, "r²SCAN-D4": 41.6, "LC-ωPBE-D3(BJ)": 50.3, "CCSD(T)": 64.5, "ωB97M-V in C-PCM": 59.0}, {"member": "4 further water molecules", "ωB97M-V": 55.9, "PBE0-D3(BJ)": 49.5, "r²SCAN-D4": 41.7, "LC-ωPBE-D3(BJ)": 52.1, "ωB97M-V in C-PCM": 63.0}, {"member": "6 further water molecules", "ωB97M-V": 41.6, "PBE0-D3(BJ)": 36.5, "r²SCAN-D4": 31.4, "LC-ωPBE-D3(BJ)": 39.2, "ωB97M-V in C-PCM": 43.9}], "agreement": {"margin": 4.0, "all methods": {"on_each_member's_sign": {"agree": 6, "disagree": 0}, "on_each_pair's_order": {"agree": 13, "disagree": 0, "too_close_to_tell": 2}}, "PBE0-D3(BJ) against ωB97M-V": {"on_each_member's_sign": {"agree": 6, "disagree": 0}, "on_each_pair's_order": {"agree": 14, "disagree": 0, "too_close_to_tell": 1}, "mean_difference": -5.53, "mean_absolute_difference_as_percent_of_the_mean_size": 7.4, "mean_absolute_difference_in_changes_between_members_as_percent_of_their_mean_size": 7.5}, "r²SCAN-D4 against ωB97M-V": {"on_each_member's_sign": {"agree": 6, "disagree": 0}, "on_each_pair's_order": {"agree": 14, "disagree": 0, "too_close_to_tell": 1}, "mean_difference": -12.1, "mean_absolute_difference_as_percent_of_the_mean_size": 16.2, "mean_absolute_difference_in_changes_between_members_as_percent_of_their_mean_size": 9.3}, "LC-ωPBE-D3(BJ) against ωB97M-V": {"on_each_member's_sign": {"agree": 6, "disagree": 0}, "on_each_pair's_order": {"agree": 14, "disagree": 0, "too_close_to_tell": 1}, "mean_difference": -2.25, "mean_absolute_difference_as_percent_of_the_mean_size": 4.8, "mean_absolute_difference_in_changes_between_members_as_percent_of_their_mean_size": 8.5}, "ωB97M-V in C-PCM against ωB97M-V": {"on_each_member's_sign": {"agree": 6, "disagree": 0}, "on_each_pair's_order": {"agree": 13, "disagree": 0, "too_close_to_tell": 2}, "mean_difference": 6.72, "mean_absolute_difference_as_percent_of_the_mean_size": 9.0, "mean_absolute_difference_in_changes_between_members_as_percent_of_their_mean_size": 14.1}, "CCSD(T) against ωB97M-V": {"on_each_member's_sign": {"agree": 4, "disagree": 0}, "on_each_pair's_order": {"agree": 6, "disagree": 0}, "mean_difference": 9.55, "mean_absolute_difference_as_percent_of_the_mean_size": 10.9, "mean_absolute_difference_in_changes_between_members_as_percent_of_their_mean_size": 2.9}}}]}